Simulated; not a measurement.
{"formula": "ZnSnTeO6", "space_group": "P-31c", "property": "band gap", "method": {"name": "HSE06, without phonons or spin–orbit coupling, but for the values that name the coupling", "program": "dft", "known_error": "In our tests on 31 oxides and halides of Zn, Cd, Ga, In, Ge, Sn or Sb, HSE06's gap was nearly always narrower than the measured one, by 0.55 eV on average."}, "notes": ["HSE06's band edges were sought on its k-mesh, at points where the ground state's bands lie at or near their edges, and where its own levels pointed to a narrower gap. So a place that symmetry doesn't fix is usually taken from those bands, and is only rough.", "The change that spin–orbit coupling makes to the gap is from HSE06 made self-consistent with it.", "Coordinates of k are in the reciprocal axes of the conventional cell."], "structure": {"cell": {"a": 5.208, "c": 8.935}, "sites": [["Zn", "2b", 0, 0, 0], ["Sn", "2c", "1/3", "2/3", 0.25], ["Te", "2d", "2/3", "1/3", 0.25], ["O", "12i", 0.019, 0.3602, 0.631]], "relaxed_in": "r²SCAN", "starting_structure": "a guess, made by putting other elements into a known structure and scaling its cell"}, "values": {"band_gap_eV": 3.33, "gap_type": "indirect", "valence_top_at": "near k = (0.58, −0.17, 0.33)", "conduction_bottom_at": "Γ", "least_direct_gap_eV": 3.48, "least_direct_gap_at": "Γ", "band_gap_with_spin_orbit_eV": 3.33, "least_direct_gap_with_spin_orbit_eV": 3.49}, "ground_state": {"method": "r²SCAN", "program": "dft", "energy_above_hull_meV_per_atom": 72, "band_gap_eV": 2.15, "band_gap_with_spin_orbit_eV": 2.15, "magnetic_order": "none"}, "notes_on_the_results": {"notes": ["The remaining notes are on the crystal's structure and ground state.", "The crystal lies 72 meV per atom above another structure of this formula, one built by analogy with a form of MnSnTeO₆, in space group P321."]}, "run_times": {"this_property": ["HSE06 single point with band energies, 2 runs (18 atoms): 24 s (48 k-points, bands at 3 k-points) and 25 s (32 k-points, bands at 2 k-points) on 16 vCPUs (AMD EPYC).", "HSE06+SOC single point with band energies (18 atoms, 32 k-points, bands at 2 k-points): 1.7 min on 32 vCPUs (AMD EPYC).", "Together these used 67 vCPU-minutes."]}}